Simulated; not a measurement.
{"material": "Pm-3m CuAu₃(110) on P-4m2 Si₃Ge(112) [diamond structure (110)]", "family": "metals on semiconductors and insulators", "design": {"substrate": "Si3Ge", "film": "CuAu3", "fit": 1}, "method": "One abrupt interface between two stoichiometric slabs in vacuum, at 0 K, with the film strained to the substrate. Indices are on the axes of each space group's standard setting. Each crystal was relaxed beforehand in r²SCAN+rVV10 in VASP. The learned potential PET-MAD ranked its faces and endings, and with D3 chose the arrangement, and but for magnetic metals and some other magnets set the film's thinning and inner displacements and each slab's far face, which DFT holds as they are. r²SCAN+rVV10 in our DFT code (PAW, 480 eV, dipole correction) relaxed up to 6 Å on each side of the interface, and the same atoms of each slab alone, for up to three pairs of endings. The values are those of the pair with the highest work of separation less the cost of its two cuts, which is the potential's less what the bare slabs gain in DFT. Band edges are those of the unstrained bulk crystals in HSE06, plus any spin–orbit shift from r²SCAN in VASP, lined up by the atoms' potentials in each slab's middle, and followed to the interface along any field there.", "check_against_measurements": {"summary": "The barriers were compared with published measurements on 249 pairs, whatever face was measured and with a pair's two barriers related by its measured gap, and were 0.45 eV off for electrons and 0.53 for holes (root mean square), with the largest misses on wide gaps. Their differences between two substrates under one metal beat predicting none, though for electrons only narrowly without the gaps of over 5 eV, but those between two metals on one substrate didn't: they were 0.44 eV off against 0.38, though 70% of those measured at 0.2 eV or more had the right sign. The works were compared with those of 62 pairs, mostly from liquid drops on ceramics or glass and then raised by 28% (the median by which the solid metals' calculated surface energies exceed their liquids' measured surface tensions), and were 0.76 J/m² too high on average, most of all on nitrides, SiC and diamond, and their differences were worse than predicting none (1.04 against 0.54 J/m²). The dipole is unchecked. Where two metals' barriers were calculated to differ by 0.65 eV or more, the measured difference was typically a third of that, so a ranking of metals is the calculation's, and may not hold in real contacts. The 25 electron barriers that were calculated at 0.6 eV or less, with 1.5 eV or more for holes, were 0.5 eV too low on average. About a fifth of the library was added after this comparison: most of its magnets, ordered alloys and semimetals, every crystal of over 24 atoms, and those with Pr, Nd or a noble gas. Eleven electron barriers with those metals, seven of them Cr's, were then 0.77 eV off, or 0.43 without Cr on BN, which was 2.2 eV too low. Three more were stopped unfinished.", "properties": {"electron barrier": {"bar": "missed, with an error in a change of substrate of 0.63 eV, against a bar of 0.40 and 1.31 for predicting no change", "least_change_taken_as_resolved": "0.65 eV"}, "hole barrier": {"bar": "missed, with an error in a change of substrate of 0.80 eV, against a bar of 0.40 and 1.71 for predicting no change", "least_change_taken_as_resolved": "0.8 eV"}}, "failed": {"a barrier's change between two metals on one substrate": "an error of 0.44 eV, against a bar of 0.40 and 0.38 for predicting no change", "work of separation": "an error in a change of 1.04 J/m², against a bar of 0.45 and 0.54 for predicting no change"}}, "known_limit": "Against measurements of liquid metals on crystals with a gap, this method's works of separation did worse than predicting no change. They are those of ideal, clean faces, and can be many times the measured ones, above all on diamond, SiC and nitrides.", "warnings": ["Si₃Ge is a small ordered cell, which stands for a crystal whose mixed atoms are usually disordered. Its gap and band edges may differ from a random one's by a few tenths of an eV.", "Nothing tests how far the two crystals would react in time, or whether this interface could be grown. Other faces, endings or oxygen contents can give very different values."], "caution": "Some of these results are doubtful; see the notes after them.", "substrate": {"formula": "Si3Ge", "space_group": "P-4m2", "lattice_lengths_A": [3.868, 3.868, 5.496], "face": "(112)", "cells_in_the_ending": 1, "outer_planes_before_relaxing": "Si₃Ge, Si₃Ge at 2.0 Å", "on_the_relaxed_bare_face": "each element's outermost atom lies at a depth of 0.0 Å for Ge and 0.3 Å for Si", "hse06_gap_eV": 0.82, "r2scan_rvv10_gap_without_spin_orbit_coupling_eV": 0.47, "spin_orbit_coupling_included": true, "bare_ionisation_energy_eV": 5.25, "bare_electron_affinity_eV": 4.43}, "film": {"formula": "CuAu3", "space_group": "Pm-3m", "lattice_lengths_A": [3.999, 3.999, 3.999], "face": "(110)", "cells_in_the_ending": 1, "outer_planes_before_relaxing": "Au, CuAu at 1.4 Å, Au₂ at 2.8 Å (the cut goes through a plane of Au₂, and leaves it partly filled, with Au)", "on_the_relaxed_bare_face": "each element's outermost atom lies at a depth of 0.0 Å for Au and 1.3 Å for Cu", "note": "The lattice lengths are the unstrained crystal's, and the bare levels the strained film's.", "bare_work_function_eV": 4.94}, "fit": "2 cells of CuAu₃(110) on 1 of Si₃Ge(112), with [1-10] along [1-10], in 42.4 Å² and 92 atoms; the film is strained by −3.0% and −3.3% in the plane and +5.0% along its normal", "values": {"electron_barrier_eV": 0.62, "hole_barrier_eV": 0.21, "work_of_separation_J_per_m2": 2.72, "shortest_distance_across_A": 2.43, "interface_dipole_eV": -0.11}, "standard_errors": {"work_of_separation_J_per_m2": 0.16, "electron_barrier_eV": 0.2, "hole_barrier_eV": 0.2, "interface_dipole_eV": 0.23, "shortest_distance_across_A": 0.03}, "definitions": {"electron_barrier_eV": "The substrate's conduction edge less the Fermi level.", "hole_barrier_eV": "The Fermi level less the substrate's valence edge.", "work_of_separation_J_per_m2": "The energy to part the interface into two relaxed slabs, with the film still strained.", "shortest_distance_across_A": "The shortest distance between an atom of the substrate and one of the film.", "interface_dipole_eV": "How far joining raises the film's levels against the substrate's, from where a common vacuum level puts them.", "standard_errors": "Rough allowances for tied endings, a field in a slab, charge in r²SCAN's bands or a semimetal's gap on the k-mesh. They aren't statistical, and leave out the method's own error."}, "search": ["the learned potential PET-MAD, with D3's dispersion, relaxed 32 placings of 3 pairs of endings, and has a work of separation of 2.68 J/m² for this one", "Si₃Ge ends, before relaxing and in one cell of its face, in Si₃Ge, Si₃Ge at 2.0 Å", "CuAu₃ ends, before relaxing and in one cell of its face, in Au, CuAu at 1.4 Å, Au₂ at 2.8 Å (the cut goes through a plane of Au₂, and leaves it partly filled, with Au)", "Si₃Ge's indices are on its ordered cell's axes, and its (112) is the (110) face of its parent diamond structure", "the far face of Si₃Ge, away from the interface, is capped with hydrogen, which the count of atoms includes"], "other_endings": ["in the same DFT with CuAu₃ ending in CuAu, Au₂ at 1.4 Å, CuAu at 2.8 Å, which ranks 0.21 J/m² behind: electron barrier 0.63 eV, hole barrier 0.20 eV, dipole −0.31 eV and work of separation 2.40 J/m², with a bare work function of 4.74 eV for CuAu₃ and Cu–Si nearest across (its joined cell's furthest atom, of Au, moved 0.32 Å; less sure, for states deep in a bare slab's gap)", "in the same DFT with CuAu₃ ending in Au₂, CuAu at 1.4 Å, Au₂ at 2.8 Å, which ranks 0.32 J/m² behind: electron barrier 0.48 eV, hole barrier 0.35 eV, dipole +0.22 eV and work of separation 2.29 J/m², with a bare work function of 5.13 eV for CuAu₃ and Au–Si nearest across (its joined cell's furthest atom, of Au, moved 0.15 Å; less sure, for states deep in a bare slab's gap)", "another pair of endings ties with the first, in this ranking or in the potential's alone, so its values could have come first"], "bonding": "shortest distance across 2.43 Å (Au–Si, the film's atom first); contacts within 1.17 times their covalent radii and 0.7 Å of both atoms' shortest: Au–Si 9.4 per nm² at 2.43–2.56 Å, Au–Ge 4.7 per nm² at 2.63–2.69 Å, Cu–Si 4.7 per nm² at 2.65–2.73 Å", "structure": {"cell_A": [[5.47, 0.0, 0.0], [0.0, 7.754, 0.0], [0.0, 0.0, 51.2]], "symbols": "Si Ge Si Si Si Ge Si Si Si Ge Si Si Si Ge Si Si Si Ge Si Si Si Ge Si Si Si Ge Si Si Si Ge Si Si Si Ge Si Si Si Ge Si Si Si Ge Si Si Si Ge Si Si H H H H Au Cu Au Au Au Cu Au Au Au Cu Au Au Au Cu Au Au Au Cu Au Au Au Cu Au Au Au Cu Au Au Au Cu Au Au Au Cu Au Au Au Cu Au Au", "substrate_atoms": 52, "positions_from_the_learned_potential_A": [[1.41, 3.8, 7.82], [2.72, 5.78, 7.83], [2.72, 1.87, 7.85], [1.35, 7.72, 7.85], [4.11, 1.85, 9.74], [0.01, 3.82, 9.75], [5.47, 7.69, 9.76], [4.1, 5.77, 9.77], [1.37, 7.66, 11.67], [2.73, 1.87, 11.69], [2.74, 5.75, 11.69], [1.37, 3.84, 11.71], [4.1, 5.72, 13.61], [0.0, 7.68, 13.63], [0.0, 3.8, 13.63], [4.1, 1.89, 13.64], [1.37, 3.79, 15.54], [2.74, 5.75, 15.56], [2.74, 1.88, 15.56], [1.37, 7.71, 15.58], [4.1, 1.86, 17.48], [0.0, 3.82, 17.5], [0.0, 7.7, 17.5], [4.1, 5.78, 17.52], [1.37, 7.69, 19.42], [2.74, 1.89, 19.44], [2.74, 5.77, 19.44], [1.37, 3.85, 19.46], [4.1, 5.76, 21.36], [0.0, 7.72, 21.38], [0.0, 3.84, 21.38], [4.1, 1.92, 21.4], [1.37, 3.83, 23.3], [2.74, 5.79, 23.32], [2.74, 1.91, 23.32], [1.37, 7.75, 23.34], [4.1, 1.89, 25.24], [0.0, 3.84, 25.26], [5.47, 7.72, 25.25], [4.1, 5.8, 25.28], [1.37, 7.69, 27.16], [2.74, 1.91, 27.21], [2.74, 5.78, 27.2], [1.36, 3.86, 27.24], [4.01, 5.75, 29.22], [5.42, 7.74, 29.1], [5.43, 3.87, 29.14], [4.04, 1.93, 29.27], [0.53, 3.8, 6.61], [3.62, 5.8, 6.59], [3.58, 1.84, 6.62], [0.48, 7.72, 6.64], [2.13, 4.74, 44.61], [3.21, 2.8, 43.31], [0.44, 2.8, 43.51], [4.5, 4.74, 42.11], [1.73, 4.74, 41.83], [0.45, 2.8, 40.44], [3.25, 2.8, 40.47], [1.86, 4.74, 38.98], [4.59, 4.74, 38.98], [3.23, 2.8, 37.49], [0.49, 2.8, 37.49], [4.6, 4.74, 36.01], [1.87, 4.74, 36.03], [0.47, 2.8, 34.53], [3.25, 2.8, 34.53], [1.78, 4.72, 33.12], [4.56, 4.73, 32.98], [3.24, 2.76, 31.64], [0.4, 2.8, 31.41], [2.09, 4.67, 30.27], [2.13, 0.86, 44.61], [3.21, 6.68, 43.31], [0.44, 6.68, 43.51], [4.5, 0.86, 42.11], [1.73, 0.86, 41.83], [0.45, 6.68, 40.44], [3.25, 6.68, 40.47], [1.86, 0.86, 38.98], [4.59, 0.86, 38.98], [3.23, 6.68, 37.49], [0.49, 6.68, 37.49], [4.61, 0.85, 36.0], [1.87, 0.86, 36.03], [0.47, 6.67, 34.51], [3.23, 6.68, 34.51], [1.76, 0.89, 33.15], [4.53, 0.85, 32.95], [3.28, 6.57, 31.59], [0.46, 6.68, 31.47], [2.16, 0.81, 30.34]], "relaxed_positions_A": [[1.41, 3.8, 7.82], [2.72, 5.78, 7.83], [2.72, 1.87, 7.85], [1.35, 7.72, 7.85], [4.11, 1.85, 9.74], [0.01, 3.82, 9.75], [5.47, 7.69, 9.76], [4.1, 5.77, 9.77], [1.37, 7.66, 11.67], [2.73, 1.87, 11.69], [2.74, 5.75, 11.69], [1.37, 3.84, 11.71], [4.1, 5.72, 13.61], [0.0, 7.68, 13.63], [0.0, 3.8, 13.63], [4.1, 1.89, 13.64], [1.37, 3.79, 15.54], [2.74, 5.75, 15.56], [2.74, 1.88, 15.56], [1.37, 7.71, 15.58], [4.1, 1.86, 17.48], [0.0, 3.82, 17.5], [0.0, 7.7, 17.5], [4.1, 5.78, 17.52], [1.37, 7.69, 19.42], [2.74, 1.89, 19.44], [2.74, 5.77, 19.44], [1.37, 3.85, 19.46], [4.1, 5.76, 21.36], [0.0, 7.72, 21.38], [0.0, 3.84, 21.38], [4.1, 1.92, 21.4], [1.37, 3.83, 23.3], [2.74, 5.79, 23.32], [2.74, 1.91, 23.32], [1.37, 7.75, 23.34], [4.1, 1.87, 25.24], [-0.0, 3.82, 25.26], [5.47, 7.7, 25.26], [4.1, 5.78, 25.27], [1.36, 7.65, 27.18], [2.73, 1.87, 27.21], [2.74, 5.75, 27.19], [1.36, 3.82, 27.23], [4.02, 5.7, 29.2], [5.45, 7.68, 29.16], [5.44, 3.83, 29.16], [4.06, 1.88, 29.25], [0.53, 3.8, 6.61], [3.62, 5.8, 6.59], [3.58, 1.84, 6.62], [0.48, 7.72, 6.64], [2.13, 4.82, 44.65], [3.21, 2.88, 43.35], [0.44, 2.88, 43.56], [4.51, 4.81, 42.16], [1.74, 4.81, 41.87], [0.45, 2.88, 40.49], [3.26, 2.87, 40.51], [1.86, 4.81, 39.02], [4.6, 4.81, 39.02], [3.23, 2.88, 37.54], [0.49, 2.88, 37.54], [4.61, 4.82, 36.04], [1.89, 4.82, 36.08], [0.47, 2.86, 34.57], [3.26, 2.86, 34.58], [1.8, 4.76, 33.17], [4.57, 4.78, 33.03], [3.24, 2.83, 31.68], [0.42, 2.84, 31.46], [2.07, 4.74, 30.3], [2.13, 0.94, 44.65], [3.21, 6.75, 43.35], [0.44, 6.75, 43.56], [4.51, 0.94, 42.16], [1.74, 0.94, 41.87], [0.45, 6.75, 40.49], [3.26, 6.75, 40.51], [1.86, 0.94, 39.02], [4.6, 0.94, 39.02], [3.23, 6.75, 37.54], [0.49, 6.75, 37.54], [4.63, 0.91, 36.03], [1.9, 0.92, 36.1], [0.46, 6.71, 34.51], [3.23, 6.75, 34.52], [1.73, 0.97, 33.22], [4.49, 0.9, 32.97], [3.32, 6.6, 31.6], [0.51, 6.74, 31.56], [2.18, 0.87, 30.39]], "largest_force_eV_per_A": 0.028}, "notes_on_the_results": {"warnings": ["Alone, the slab of Si₃Ge has states deep in its gap, as a face that isn't fully reconstructed does. Its bare levels, the dipole and the work may therefore be far from a real surface's, and so may the line-up where the crystals hardly bond.", "The Fermi level has reached r²SCAN's own valence band, whose carriers hold it back, so the barriers are less sure. The edges are read just behind the relaxed atoms."]}, "run_times": ["structure search with the learned potential PET-MAD and D3 (92 atoms): 218 s on 16 vCPUs (AMD EPYC).", "r²SCAN+rVV10 potentials and edges of a bulk crystal in our DFT code (4 atoms): 4 s on 16 vCPUs (AMD EPYC).", "HSE06 band edges of a bulk crystal in our DFT code (4 atoms): 7 s on 16 vCPUs (AMD EPYC).", "r²SCAN+rVV10 relaxation of a slab in our DFT code, 7 runs (40 to 92 atoms): 53 to 526 s each on 16 vCPUs (AMD EPYC, Intel Xeon).", "r²SCAN+rVV10 single point of a slab in our DFT code, 7 runs (40 to 92 atoms): 46 to 333 s each on 16 vCPUs (AMD EPYC, Intel Xeon)."]}